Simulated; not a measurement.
{"reaction": "NbBr5 + (CH3)3CNH2 → Nb((CH3)3CNH)Br4 + HBr", "what": "Protolysis in the gas: the (CH3)3CNH of (CH3)3CNH2 takes the place of Br on Nb, and that leaves with its H.", "about": "One reaction of two uncharged molecules in the gas. The first is a precursor for atomic layer or chemical vapour deposition, a fragment of one or the product of its earlier exchanges, and the other a co-reactant, etchant, by-product or radical that it may meet. Such reactions run where doses overlap, and are only analogues of those on a surface. The reaction was listed by rule, so the same pair may react faster in another way, and its molecules may never have been made. Each is taken as a monomer, though some, such as BH3 and many of Al's, dimerise. Formulas show which atoms are joined, and no multiple bonds.", "method": {"program": "PySCF 2.15.1, in Gaussian basis sets with density fitting. Elements beyond Kr have scalar-relativistic core potentials, and lighter ones no relativity.", "search": "The learned potential OrbMol-v2 searched each molecule's shapes, conformers and spins. It sought the path from random guesses with the bonds half made, and by drawing the free molecules together, and followed each saddle down on both sides. Isomers of one complex are taken to interconvert freely.", "structures": "The lowest few forms of each molecule and the lowest path's saddles were relaxed in ωB97X-D3(BJ), in def2-TZVP with def2-SVP on C and H. So were that path's intermediates, and the reactants' complex and the deepest one where the potential binds them by over 34 kJ/mol, in one whole spin. That functional also gave the harmonic vibrations (by finite differences), the dipoles, the Mayer bond orders and the Hirshfeld charges, whose free atoms are spherical, spin-restricted Hartree–Fock ones.", "energies": "Single points on those structures in def2-TZVPD, with no counterpoise correction. ωB97M-V is the main method, and each molecule has the spin that is lowest in it. Open shells are unrestricted, and so is a singlet saddle, pair's complex or molecule with a partly filled d shell, where ωB97X-D3(BJ) finds that lower. Those states were tested for stability only in that functional, from which the others start. The d⁰ molecules of Cr, Ru and Os were tested too, unless a doubt says otherwise, but are taken as open shells only where all four functionals prefer that by 8 kJ/mol or more, since exact exchange favours it. Other singlet molecules are restricted and untested. r²SCAN has no exact exchange, and usually puts barriers too low. Spin–orbit coupling is left out, but for the levels of free O, OH and halogen atoms, which are from separate first-order PBE0 runs in our DFT code.", "thermal_terms": "Ideal gases at 1 bar, of rigid rotors with unscaled harmonic vibrations, each in one conformer. The entropy of modes under about 100 cm⁻¹ is damped by Grimme's formula. All the methods share these terms.", "rates": "Transition-state theory from the free reactants over each saddle, with Eckart's tunnelling. That is in series with their meeting, as hard spheres 5 Å across, and with the products' parting, by detailed balance with such a meeting (or for a single product, with its falling apart at kT/h). They're forward rates, in the limit of high pressure, with any complex in a steady state. An error of 10 kJ/mol changes one eightfold at 300 °C. The shared entropies' error can be tenfold too, and isn't in the spread."}, "known_errors": ["Against measurements on small molecules, ωB97M-V missed three of our five marks. Its reaction enthalpies are off by 7 kJ/mol on average (8%) in 27 cases with no transition metal, which passed, and by 20 (24%) in 14 with one, which missed. Its 16 rates of abstraction are off threefold on average, which passed. Its 12 other rates are off twentyfold, and their changes between like cases by 106%, which missed. The worst are its only two of transition metals: Ti(NMe2)4 with NH3 is ten million times too slow, for no known reason, and Fe(CO)4 with H2, which changes spin, 20,000 times too fast. Its 20 activation energies are off by 7 kJ/mol (42%), which missed. In that order CCSD(T), which lacks that Ti case, is off by 6%, 16%, elevenfold, eightfold and 21%. Four more cases have no calculated rate. Nearly all the rates are of silanes and germanes, and none is of Mo, W, Ru, Rh or Ir, nor of an exchange between centres, a silylation, an addition to an oxo or a transfer of O.", "In 47 random cases with a rate, most of them small, a separate search from other random starts gave one over ten times higher in 1 (2%), by 300,000 times, and over ten times lower in 2.", "DFT refines only the potential's lowest saddle for a stage, unless that fails. "], "molecules": {"NbBr5": {"spin": "singlet", "reacting_bonds": ["Nb–Br 2.45 Å, order 1.16"], "charges_e": ["Nb +0.61"], "dipole_D": 0.01, "symmetry_number": 6}, "(CH3)3CNH2": {"spin": "singlet", "reacting_bonds": ["H–N 1.02 Å, order 0.99"], "dipole_D": 1.29, "symmetry_number": 1}, "Nb((CH3)3CNH)Br4": {"spin": "singlet", "reacting_bonds": ["Nb–N 1.88 Å, order 1.35"], "charges_e": ["Nb +0.68"], "dipole_D": 5.22, "symmetry_number": 1}, "HBr": {"spin": "singlet", "reacting_bonds": ["H–Br 1.42 Å, order 0.99"], "dipole_D": 0.95, "symmetry_number": 1}}, "reaction_enthalpy_at_298_K_kJ_mol": {"ωB97M-V": -0.5, "PW6B95-D3(BJ)": 12.3, "PBE0-D3(BJ)": 10.0, "r²SCAN-D4": 14.9, "range": "15.4 kJ/mol, 163% of their mean size", "signs": "too near zero to tell"}, "of_which_zero_point_kJ_mol": -13.5, "reaction_entropy_at_298_K_J_mol_K": -15.9, "ωB97M-V_reaction_free_energy_at_1_bar_kJ_mol": {"100 °C": 6.0, "200 °C": 8.1, "300 °C": 10.2, "400 °C": 12.2}, "paths": [{"whole_spin": "singlet", "tries": 176, "path": "The lowest found. A lower one may exist.", "stages": [{"imaginary_mode_cm-1": "485i", "enthalpy_over_the_free_reactants_at_298_K_kJ_mol": {"ωB97M-V": 32.7, "PW6B95-D3(BJ)": 33.8, "PBE0-D3(BJ)": 29.1, "r²SCAN-D4": 31.8, "range": "4.7 kJ/mol, 15% of their mean size", "signs": "agree"}, "of_which_zero_point_kJ_mol": -11.3, "entropy_at_298_K_J_mol_K": -182.0, "parting": ["Nb–Br 3.01 Å, order 0.48", "H–N 1.62 Å, order 0.12"], "forming": ["Nb–N 2.03 Å, order 0.91", "H–Br 1.53 Å, order 0.73"], "charge_on_the_first_reactants_atoms_e": -0.02, "structure_Å": "Nb 0.00 0.00 0.00; Br -2.70 0.99 -0.89; Br -1.01 -2.13 -0.59; Br 2.05 -0.85 0.88; Br 0.36 2.42 0.47; Br 0.64 0.47 -2.32; C -3.15 -1.30 2.16; H -3.04 -1.87 1.22; H -3.86 -0.48 1.98; H -3.59 -1.97 2.91; C -1.81 -0.77 2.66; C -0.85 -1.91 3.00; H -0.67 -2.56 2.13; H 0.12 -1.51 3.34; H -1.28 -2.53 3.80; C -2.03 0.09 3.91; H -1.08 0.49 4.29; H -2.71 0.93 3.70; H -2.49 -0.52 4.71; N -1.19 0.15 1.63; H -1.14 1.08 2.02; H -2.29 0.58 0.52"}], "lowest_complexes_found": [{"what": "the reactants' complex", "enthalpy_over_the_free_reactants_at_298_K_kJ_mol": {"ωB97M-V": -113.8, "PW6B95-D3(BJ)": -112.5, "PBE0-D3(BJ)": -110.4, "r²SCAN-D4": -102.3, "range": "11.5 kJ/mol, 10% of their mean size", "signs": "agree"}, "entropy_at_298_K_J_mol_K": -184.8, "parting": ["Nb–Br 2.50 Å, order 1.11", "H–N 1.02 Å, order 0.95"], "forming": ["Nb–N 2.37 Å, order 0.41", "H–Br 2.84 Å, order 0.00"], "charge_on_the_first_reactants_atoms_e": -0.17}]}], "rates": {"°C": [100, 200, 300, 400], "log10_rate_constant_cm3_per_molecule_and_s": {"ωB97M-V": [-20.5, -19.5, -18.8, -18.3], "PW6B95-D3(BJ)": [-20.7, -19.6, -18.9, -18.4], "PBE0-D3(BJ)": [-20.1, -19.1, -18.5, -18.0], "r²SCAN-D4": [-20.4, -19.4, -18.7, -18.2], "range": [0.6, 0.5, 0.4, 0.4]}, "ωB97M-V_log10_chance_per_collision": [-11.0, -10.0, -9.4, -8.9], "ωB97M-V_limited_at_300_°C_by": "a saddle", "ωB97M-V_tunnelling_factor_at_the_highest_saddle": [1.2, 1.1, 1.1, 1.1]}, "run_times": ["search over shapes, conformers and spins, with the learned potential OrbMol-v2, 4 runs (2 to 20 atoms): 14 to 108 s each on 4 vCPUs (AMD EPYC).", "ωB97X-D3(BJ) relaxations and vibrations, and single points in four functionals, in PySCF (6 atoms): 955 s on 8 vCPUs (AMD EPYC).", "ωB97X-D3(BJ) relaxations and vibrations, and single points in four functionals, in PySCF, 2 runs (2 to 16 atoms): 10 to 340 s each on 4 vCPUs (AMD EPYC).", "ωB97X-D3(BJ) relaxations and vibrations, and single points in four functionals, in PySCF (20 atoms): 6,341 s on 16 vCPUs (AMD EPYC).", "search for a reaction's path, with the learned potential OrbMol-v2, 2 runs (22 atoms): 771 to 945 s each on 16 vCPUs (AMD EPYC).", "ωB97X-D3(BJ) saddle search and vibrations, and single points in four functionals, in PySCF (22 atoms): 9,243 s on 16 vCPUs (Intel Xeon).", "ωB97X-D3(BJ) relaxation of a complex, its vibrations, and single points in four functionals, in PySCF (22 atoms): 9,061 s on 16 vCPUs (AMD EPYC)."]}